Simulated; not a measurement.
{"property": "how strain changes a point defect's energies", "host": "α-Al2O3", "formula": "Al2O3", "defect": "Pd on a site of Al", "symbol": "Pd_Al", "method": "Plane-wave PAW DFT, in a supercell of 190 sites with one k-point away from Γ, Gaussian smearing of 0.01 eV and no symmetry, at 0 K and without vibrations, dispersion or spin–orbit coupling. Each charge starts from its own lowest site, structure and spin, which a search of many sites, rebonded shapes and random moves had found in r²SCAN and HSE06, without strain. HSE06 relaxed the atoms to 0.005 eV/Å without strain, and to 0.01 at each strain of the series. DD-r²SCAN and r²SCAN each moved the atoms again, without strain. Each method has its own lattice and elastic constants, and its cutoff's middle is 510 eV in HSE06, 570 eV in DD-r²SCAN and 570 eV in r²SCAN. DD-r²SCAN is a dielectric-dependent global hybrid on r²SCAN, whose 32.2% of exact exchange is the inverse of r²SCAN's optical permittivity. G₀W₀ gives only the slope of the host's gap, on r²SCAN's orbitals and lattice and among 4×4×4 k-points. Each relaxed cell was searched for lower electronic states, with an open shell's net spin held. A strained one starts from the unstrained structure and magnetic order, so another form may come lower under strain. Dipoles come from the stress less the perfect supercell's, averaged over the defect's own symmetry. Charged formation energies have Kumagai and Oba's correction, with r²SCAN's static permittivity and its slope in the strain. Their dipoles take the band edge's own slope, in place of the program's estimated offset.", "known_error": "Against measurements, and as a share of their mean size, HSE06 missed the volumes of 12 dopants in Si, Ge, GaAs and diamond by 20% on average, the pressure shifts of 16 levels in Si, Ge, GaAs and InP by 19%, and the traceless dipoles of 6 defects in Si and diamond by 26%, with every clear sign right. Most of those levels' shifts are largely the band's own. No other host was checked, and so no oxide or nitride.", "definitions": "Strain and stress are positive in tension. The conventional cell's a lies along x and its b in the plane of x and y, and tensors are listed as xx, yy, zz, yz, xz and xy. The elastic dipole is minus the formation energy's slope in the strain, with the atoms' chemical potentials fixed. The relaxation volume is that energy's slope in the pressure, where 1 Å³ is 6.24 meV/GPa. It's the crystal's change of volume at a fixed number of sites. An atom's listed neighbours are only its nearest, and may leave out bonds that are over about a tenth longer. A charged defect's values depend on where its electrons go, and have the Fermi level tied to the valence band's top unless they name the conduction band. Where a strain splits either edge, dipoles and slopes take its mean, while the series takes the highest valence state and the lowest conduction one. Under biaxial strain the crystal is a film on the named plane with a free face, and under uniaxial stress a bar along the named direction with free sides, both by linear elasticity. Slopes are for the printed orientation under each equivalent plane or direction. The series takes at each sign the one that lowers the energy most, as if the defect could turn. Each charge is oriented and turned by itself, so the difference of two charges' printed slopes needn't be a level's. The values hold only for the printed form and its copies under the host's symmetry. Any form on an unlike site or along an unlike bond wasn't strained, though it can lie close in energy and have slopes of the other sign.", "notes": ["By the search it can also take the charge -3 and -2, at which it wasn't strained.", "All the methods share a supercell and k-point that needn't have the host's symmetry. Where an unpaired electron has nearly equal orbitals to choose from, that can pick one or turn the dipole."], "host_crystal": {"space_group": "R-3c", "a_b_c_Å": {"HSE06": [4.753, 4.753, 12.98], "DD-r²SCAN": [4.719, 4.719, 12.89], "r²SCAN": [4.759, 4.759, 12.996]}, "volume_per_atom_Å3": {"HSE06": 8.46, "DD-r²SCAN": 8.29, "r²SCAN": 8.5}, "bulk_modulus_GPa": {"HSE06": 258, "DD-r²SCAN": 277, "r²SCAN": 255}, "elastic_constants_in_HSE06_GPa": {"C11": 500, "C12": 166, "C13": 121, "C14": 21, "C24": -21, "C33": 503, "C44": 150, "C56": 21, "C66": 167}, "band_gap_eV": {"HSE06": 8.17, "DD-r²SCAN": 10.51, "r²SCAN": 7.15}, "gap_under_pressure_meV_per_GPa": {"HSE06": 51.3, "DD-r²SCAN": 50.2, "r²SCAN": 49.6, "G₀W₀": 56.8}, "dipole_to_add_per_unit_charge_for_the_conduction_band_in_HSE06_eV": [17.6, 17.6, 5.3, 0.0, 0.0, 0.0]}, "states": [{"charge": 1, "net_spin_μB": 0, "structure_in_HSE06": {"point_group_within_0.1_Å": "3", "in_words": "One Pd has 6 O at 1.96 to 1.97 Å, 1 Al at 2.67 Å and 3 Al at 2.83 Å, and lies on a site of Al, which in the perfect crystal has 6 neighbours at a mean 1.91 Å.", "nearest_atoms_Å": ["Pd 0.00 0.00 0.00", "O -0.77 1.54 0.93", "O 1.72 -0.10 0.93", "O -0.95 -1.44 0.93", "O 0.77 -1.27 -1.28", "O -1.49 -0.03 -1.28", "O 0.72 1.31 -1.28", "Al 0.00 0.00 -2.67", "Al -0.01 2.81 -0.38", "Al 2.44 -1.39 -0.38", "Al -2.43 -1.41 -0.38"]}, "Bader_charges_and_volumes_in_HSE06": "Pd +1.56 e and 10.1 Å³; the perfect host's Al +2.59 e and 3.1 Å³; the perfect host's O -1.72 e and 12.0 Å³", "elastic_dipole_eV": {"HSE06": [5.7, 5.7, 13.0, 0.0, 0.0, 0.0], "DD-r²SCAN": [5.9, 5.9, 13.4, 0.0, 0.0, 0.0], "r²SCAN": [6.6, 6.6, 13.8, 0.0, 0.0, 0.0]}, "relaxation_volume_Å3": {"HSE06": 5.2, "DD-r²SCAN": 5.0, "r²SCAN": 5.8}, "relaxation_volume_with_the_Fermi_level_at_the_conduction_band_Å3": {"HSE06": 13.4, "DD-r²SCAN": 13.0, "r²SCAN": 13.7}, "slopes_of_the_formation_energy": {"meV_per_%_of_biaxial_strain": {"(0 0 1)": {"HSE06": -52, "DD-r²SCAN": -54, "r²SCAN": -67}}, "meV_per_%_of_strain_under_uniaxial_stress": {"[1 0 0], [0 1 0], [1 1 0]": {"HSE06": -18, "DD-r²SCAN": -19, "r²SCAN": -24}}}}, {"charge": 0, "net_spin_μB": 1, "structure_in_HSE06": {"point_group_within_0.04_Å": "1", "in_words": "One Pd has 6 O at 1.98 to 2.14 Å and 4 Al at 2.66 to 2.82 Å, and lies on a site of Al, which in the perfect crystal has 6 neighbours at a mean 1.91 Å. The largest moments, in μB, are 0.60 on Pd, 0.14 on O and 0.13 on O.", "nearest_atoms_Å": ["Pd 0.00 0.00 0.00", "O 1.75 -0.11 0.91", "O -0.78 1.58 0.91", "O -1.51 -0.02 -1.33", "O 0.78 -1.28 -1.34", "O -1.05 -1.55 0.93", "O 0.74 1.39 -1.45", "Al 0.01 0.03 -2.66", "Al 0.00 2.77 -0.47", "Al 2.41 -1.38 -0.44", "Al -2.41 -1.41 -0.42"]}, "Bader_charges_and_volumes_in_HSE06": "Pd +1.32 e and 11.1 Å³", "elastic_dipole_eV": {"HSE06": [11.4, 12.6, 11.1, -2.7, -1.7, 2.3], "DD-r²SCAN": [12.2, 13.4, 11.6, -2.9, -1.8, 2.4], "r²SCAN": [12.1, 13.2, 11.5, -2.6, -1.7, 2.2]}, "relaxation_volume_Å3": {"HSE06": 7.3, "DD-r²SCAN": 7.2, "r²SCAN": 7.7}, "slopes_of_the_formation_energy": {"meV_per_%_of_biaxial_strain": {"(0 0 1)": {"HSE06": -187, "DD-r²SCAN": -199, "r²SCAN": -199}}, "meV_per_%_of_strain_under_uniaxial_stress": {"[1 0 0]": {"HSE06": -63, "DD-r²SCAN": -68, "r²SCAN": -68}, "[0 1 0]": {"HSE06": -39, "DD-r²SCAN": -42, "r²SCAN": -44}, "[1 1 0]": {"HSE06": -95, "DD-r²SCAN": -101, "r²SCAN": -99}}}}, {"charge": -1, "net_spin_μB": 2, "structure_in_HSE06": {"point_group_within_0.04_Å": "3", "in_words": "One Pd has 6 O at 2.07 to 2.17 Å and 4 Al at 2.68 to 2.80 Å, and lies on a site of Al, which in the perfect crystal has 6 neighbours at a mean 1.91 Å. The largest moments, in μB, are 1.36 on Pd, 0.10 on O, 0.10 on O and 0.10 on O.", "nearest_atoms_Å": ["Pd 0.00 0.00 0.00", "O 1.88 0.13 -0.85", "O -0.83 -1.70 -0.85", "O -1.06 1.56 -0.85", "O 0.74 -1.38 1.51", "O -1.56 0.05 1.51", "O 0.82 1.33 1.51", "Al 0.00 0.00 2.68", "Al 2.38 1.37 0.54", "Al -2.37 1.38 0.54", "Al -0.01 -2.74 0.54"]}, "Bader_charges_and_volumes_in_HSE06": "Pd +1.04 e and 12.3 Å³", "elastic_dipole_eV": {"HSE06": [20.8, 20.8, 10.8, 0.0, 0.0, 0.0], "DD-r²SCAN": [22.2, 22.2, 11.5, 0.0, 0.0, 0.0], "r²SCAN": [20.9, 20.9, 10.6, 0.0, 0.0, 0.0]}, "relaxation_volume_Å3": {"HSE06": 10.7, "DD-r²SCAN": 10.7, "r²SCAN": 10.8}, "relaxation_volume_with_the_Fermi_level_at_the_conduction_band_Å3": {"HSE06": 2.5, "DD-r²SCAN": 2.6, "r²SCAN": 2.9}, "slopes_of_the_formation_energy": {"meV_per_%_of_biaxial_strain": {"(0 0 1)": {"HSE06": -364, "DD-r²SCAN": -389, "r²SCAN": -368}}, "meV_per_%_of_strain_under_uniaxial_stress": {"[1 0 0], [0 1 0], [1 1 0]": {"HSE06": -127, "DD-r²SCAN": -137, "r²SCAN": -130}}}}], "levels": [{"transition": "(+1/0)", "above_the_valence_band_eV": {"HSE06": 2.94, "DD-r²SCAN": 3.76, "r²SCAN": 2.34}, "growth_of_its_distance_from_the_valence_band_meV_per_GPa": {"HSE06": 13, "DD-r²SCAN": 14, "r²SCAN": 12}, "growth_of_its_distance_from_the_conduction_band_meV_per_GPa": {"HSE06": 38, "DD-r²SCAN": 37, "r²SCAN": 38}}, {"transition": "(0/-1)", "above_the_valence_band_eV": {"HSE06": 3.63, "DD-r²SCAN": 4.37, "r²SCAN": 2.98}, "growth_of_its_distance_from_the_valence_band_meV_per_GPa": {"HSE06": 21, "DD-r²SCAN": 22, "r²SCAN": 20}, "growth_of_its_distance_from_the_conduction_band_meV_per_GPa": {"HSE06": 30, "DD-r²SCAN": 28, "r²SCAN": 30}}], "agreement_of_the_methods": "Each of the defect's volumes and slopes has 3 methods. Of the 17 that aren't close to zero, they agree on every sign, and their range is a median 7% of the largest size. They agree on the order of the charges' volumes.", "series_in_HSE06": {"hydrostatic_pressure": {"volume_change_%": [-1.5, 0.0, 1.5], "pressure_GPa": [3.99, 0.0, -3.74], "band_gap_eV": [8.369, 8.17, 7.973], "charge_+1": {"change_in_formation_energy_meV": [128, 0, -123], "the_same_at_the_conduction_band_meV": [327, 0, -320], "mean_distance_from_Pd_to_its_6_nearest_O_Å": [1.955, 1.963, 1.971]}, "charge_0": {"change_in_formation_energy_meV": [179, 0, -172], "mean_distance_from_Pd_to_its_6_nearest_O_Å": [2.028, 2.037, 2.046]}, "charge_-1": {"change_in_formation_energy_meV": [261, 0, -254], "mean_distance_from_Pd_to_its_6_nearest_O_Å": [2.112, 2.121, 2.131]}, "(+1/0)_above_the_valence_band_eV": [2.993, 2.942, 2.892], "(0/-1)_above_the_valence_band_eV": [3.709, 3.627, 3.545]}, "biaxial_strain_on_(0 0 1)": {"strain_%": [-2.0, -1.0, 0.0, 1.0, 2.0], "stress_GPa": [-13.01, -6.29, 0.0, 5.88, 11.37], "volume_change_per_unit_strain": 1.52, "band_gap_eV": [8.594, 8.408, 8.17, 7.843, 7.519], "rise_of_the_valence_top_beyond_its_mean_slope_meV": [222, 88, 0, -2, -6], "charge_+1": {"change_in_formation_energy_meV": [324, 139, 0, -54, -112], "the_same_at_the_conduction_band_meV": [748, 377, 0, -381, -763], "mean_distance_from_Pd_to_its_6_nearest_O_Å": [1.947, 1.955, 1.963, 1.971, 1.979]}, "charge_0": {"change_in_formation_energy_meV": [373, 187, 0, -188, -375], "mean_distance_from_Pd_to_its_6_nearest_O_Å": [2.018, 2.027, 2.037, 2.046, 2.056]}, "charge_-1": {"change_in_formation_energy_meV": [502, 275, 0, -362, -719], "mean_distance_from_Pd_to_its_6_nearest_O_Å": [2.099, 2.11, 2.121, 2.133, 2.144]}, "(+1/0)_above_the_valence_band_eV": [2.991, 2.99, 2.942, 2.809, 2.679], "(0/-1)_above_the_valence_band_eV": [3.756, 3.715, 3.627, 3.452, 3.282]}, "uniaxial_stress_along_[1 0 0]_unless_another_is_named": {"strain_%": [-1.0, 0.0, 1.0], "stress_GPa": [-4.3, 0.0, 4.23], "volume_change_per_unit_strain": 0.53, "band_gap_eV": [8.242, 8.17, 8.053], "rise_of_the_valence_top_beyond_its_mean_slope_meV": [40, 0, 0], "charge_+1": {"change_in_formation_energy_meV": [58, 0, -18], "the_same_at_the_conduction_band_meV": [130, 0, -135], "mean_distance_from_Pd_to_its_6_nearest_O_Å": [1.96, 1.963, 1.966]}, "charge_0": {"direction": ["[0 1 0]", null, "[1 1 0]"], "change_in_formation_energy_meV": [38, 0, -96], "mean_distance_from_Pd_to_its_6_nearest_O_Å": [2.034, 2.037, 2.04]}, "charge_-1": {"change_in_formation_energy_meV": [86, 0, -128], "mean_distance_from_Pd_to_its_6_nearest_O_Å": [2.117, 2.121, 2.125]}, "(+1/0)_above_the_valence_band_eV": [2.921, 2.942, 2.864], "(0/-1)_above_the_valence_band_eV": [3.675, 3.627, 3.594]}}, "run_times": ["HSE06 relaxation and search for lower states of the perfect supercell, in the DFT code (190 atoms): 35 s on one H200.", "HSE06 relaxation and search for lower states, in the DFT code, 3 runs (190 atoms): 26 to 39 s each on one H100.", "HSE06 relaxations and searches for lower states under strain of the perfect supercell, in the DFT code (190 atoms): 43 s on one H100.", "HSE06 relaxations and searches for lower states under strain of the perfect supercell, in the DFT code, 4 runs (190 atoms): 38 to 74 s each on one H200.", "HSE06 relaxations and searches for lower states under strain, in the DFT code, 3 runs (190 atoms): 159 to 172 s each on one H100.", "DD-r²SCAN relaxation and search for lower states of the perfect supercell, in the DFT code (190 atoms): 36 s on one H200.", "DD-r²SCAN relaxation and search for lower states, in the DFT code, 3 runs (190 atoms): 42 to 50 s each on one H100.", "r²SCAN relaxation and search for lower states of the perfect supercell, in the DFT code (190 atoms): 118 s on 8 vCPUs (AMD EPYC).", "r²SCAN relaxation and search for lower states, in the DFT code, 3 runs (190 atoms): 213 to 237 s each on 8 vCPUs (AMD EPYC, AMD EPYC 9755, Intel Xeon)."]}